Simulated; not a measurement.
{"material": "Fm-3m Ni(100) on Pca2₁ ZrO₂(100)", "family": "metals on semiconductors and insulators", "design": {"substrate": "ZrO2 Pca2_1", "film": "Ni", "fit": 1}, "method": "One abrupt interface between two stoichiometric slabs in vacuum, at 0 K, with the film strained to the substrate. Indices are on the axes of each space group's standard setting. Each crystal was relaxed beforehand in r²SCAN+rVV10 in VASP. The learned potential PET-MAD ranked its faces and endings, and with D3 chose the arrangement, and but for magnetic metals and some other magnets set the film's thinning and inner displacements and each slab's far face, which DFT holds as they are. r²SCAN+rVV10 in our DFT code (PAW, 480 eV, dipole correction) relaxed up to 6 Å on each side of the interface, and the same atoms of each slab alone, for up to three pairs of endings. The values are those of the pair with the highest work of separation less the cost of its two cuts, which is the potential's less what the bare slabs gain in DFT. Band edges are those of the unstrained bulk crystals in HSE06, plus any spin–orbit shift from r²SCAN in VASP, lined up by the atoms' potentials in each slab's middle, and followed to the interface along any field there.", "check_against_measurements": {"summary": "The barriers were compared with published measurements on 249 pairs, whatever face was measured and with a pair's two barriers related by its measured gap, and were 0.45 eV off for electrons and 0.53 for holes (root mean square), with the largest misses on wide gaps. Their differences between two substrates under one metal beat predicting none, though for electrons only narrowly without the gaps of over 5 eV, but those between two metals on one substrate didn't: they were 0.44 eV off against 0.38, though 70% of those measured at 0.2 eV or more had the right sign. The works were compared with those of 62 pairs, mostly from liquid drops on ceramics or glass and then raised by 28% (the median by which the solid metals' calculated surface energies exceed their liquids' measured surface tensions), and were 0.76 J/m² too high on average, most of all on nitrides, SiC and diamond, and their differences were worse than predicting none (1.04 against 0.54 J/m²). The dipole is unchecked. Where two metals' barriers were calculated to differ by 0.65 eV or more, the measured difference was typically a third of that, so a ranking of metals is the calculation's, and may not hold in real contacts. The 25 electron barriers that were calculated at 0.6 eV or less, with 1.5 eV or more for holes, were 0.5 eV too low on average. About a fifth of the library was added after this comparison: most of its magnets, ordered alloys and semimetals, every crystal of over 24 atoms, and those with Pr, Nd or a noble gas. Eleven electron barriers with those metals, seven of them Cr's, were then 0.77 eV off, or 0.43 without Cr on BN, which was 2.2 eV too low. Three more were stopped unfinished.", "properties": {"electron barrier": {"bar": "missed, with an error in a change of substrate of 0.63 eV, against a bar of 0.40 and 1.31 for predicting no change", "least_change_taken_as_resolved": "0.65 eV"}, "hole barrier": {"bar": "missed, with an error in a change of substrate of 0.80 eV, against a bar of 0.40 and 1.71 for predicting no change", "least_change_taken_as_resolved": "0.8 eV"}}, "failed": {"a barrier's change between two metals on one substrate": "an error of 0.44 eV, against a bar of 0.40 and 0.38 for predicting no change", "work of separation": "an error in a change of 1.04 J/m², against a bar of 0.45 and 0.54 for predicting no change"}}, "known_limit": "Against measurements of liquid metals on crystals with a gap, this method's works of separation did worse than predicting no change. They are those of ideal, clean faces, and can be many times the measured ones, above all on diamond, SiC and nitrides.", "warnings": ["Nothing tests how far the two crystals would react in time, or whether this interface could be grown. Other faces, endings or oxygen contents can give very different values."], "caution": "Some of these results are doubtful; see the notes after them.", "substrate": {"formula": "ZrO2", "space_group": "Pca2_1", "lattice_lengths_A": [5.272, 5.064, 5.085], "face": "(100)", "cells_in_the_ending": 1, "outer_planes_before_relaxing": "O, O at 0.5 Å, Zr at 1.1 Å, Zr at 1.4 Å (the cut goes through a plane of O₂, and leaves it partly filled, with O)", "on_the_relaxed_bare_face": "each element's outermost atom lies at a depth of 0.0 Å for O and 0.9 Å for Zr", "hse06_gap_eV": 5.5, "r2scan_rvv10_gap_without_spin_orbit_coupling_eV": 4.39, "spin_orbit_coupling_included": true, "bare_ionisation_energy_eV": 8.55, "bare_electron_affinity_eV": 3.04}, "film": {"formula": "Ni", "space_group": "Fm-3m", "lattice_lengths_A": [3.469, 3.469, 3.469], "face": "(100)", "cells_in_the_ending": 1, "outer_planes_before_relaxing": "Ni, Ni at 1.7 Å", "note": "The lattice lengths are the unstrained crystal's, and the bare levels the strained film's.", "bare_work_function_eV": 4.97}, "fit": "4 cells of Ni(100) on 1 of ZrO₂(100), with [01-1] along [010], in 25.8 Å² and 70 atoms; the film is strained by +3.7% and +3.2% in the plane and −3.8% along its normal", "values": {"electron_barrier_eV": 1.36, "hole_barrier_eV": 4.14, "work_of_separation_J_per_m2": 2.03, "shortest_distance_across_A": 1.96, "interface_dipole_eV": 0.56}, "standard_errors": {}, "definitions": {"electron_barrier_eV": "The substrate's conduction edge less the Fermi level.", "hole_barrier_eV": "The Fermi level less the substrate's valence edge.", "work_of_separation_J_per_m2": "The energy to part the interface into two relaxed slabs, with the film still strained.", "shortest_distance_across_A": "The shortest distance between an atom of the substrate and one of the film.", "interface_dipole_eV": "How far joining raises the film's levels against the substrate's, from where a common vacuum level puts them."}, "search": ["the learned potential PET-MAD, with D3's dispersion, relaxed 32 placings, and has a work of separation of 2.19 J/m² for this one", "ZrO₂ ends, before relaxing and in one cell of its face, in O, O at 0.5 Å, Zr at 1.1 Å, Zr at 1.4 Å (the cut goes through a plane of O₂, and leaves it partly filled, with O)", "in the search, ferromagnetic Ni kept its bulk's structure throughout"], "other_endings": [], "bonding": "shortest distance across 1.96 Å (Ni–O, the film's atom first); contacts within 1.17 times their covalent radii and 0.7 Å of both atoms' shortest: Ni–O 15.5 per nm² at 1.96–2.02 Å", "structure": {"cell_A": [[5.064, 0.0, 0.0], [0.0, 5.085, 0.0], [0.0, 0.0, 43.2]], "symbols": "O O Zr Zr O O O O Zr Zr O O O O Zr Zr O O O O Zr Zr O O O O Zr Zr O O O O Zr Zr O O O O Zr Zr O O Ni Ni Ni Ni Ni Ni Ni Ni Ni Ni Ni Ni Ni Ni Ni Ni Ni Ni Ni Ni Ni Ni Ni Ni Ni Ni Ni Ni", "substrate_atoms": 42, "positions_from_the_learned_potential_A": [[0.03, 3.84, 6.93], [2.51, 1.14, 7.11], [1.22, 2.55, 7.88], [3.83, 5.04, 8.03], [2.74, 3.48, 8.73], [0.1, 1.27, 8.99], [0.11, 3.8, 9.53], [2.77, 0.86, 9.86], [3.85, 2.54, 10.47], [1.19, 5.06, 10.76], [2.21, 3.31, 11.36], [4.89, 1.26, 11.78], [4.88, 3.8, 12.1], [2.17, 0.71, 12.57], [1.18, 2.55, 13.1], [3.88, 0.01, 13.43], [2.89, 3.25, 13.96], [0.19, 1.27, 14.49], [0.19, 3.81, 14.68], [2.89, 0.71, 15.2], [3.88, 2.55, 15.74], [1.18, 0.01, 16.06], [2.17, 3.25, 16.6], [4.87, 1.27, 17.13], [4.87, 3.81, 17.31], [2.17, 0.71, 17.84], [1.18, 2.55, 18.38], [3.88, 0.01, 18.7], [2.89, 3.25, 19.24], [0.18, 1.26, 19.75], [0.19, 3.8, 20.02], [2.85, 0.77, 20.47], [3.87, 2.54, 21.02], [1.18, 0.01, 21.31], [2.32, 3.42, 22.02], [4.9, 1.25, 22.31], [4.94, 3.78, 22.71], [2.23, 0.89, 23.07], [1.18, 2.5, 23.71], [3.79, 5.04, 23.86], [2.58, 3.59, 24.77], [0.0, 1.21, 24.85], [1.29, 1.14, 36.27], [2.56, 4.95, 34.6], [1.29, 1.14, 32.93], [2.56, 4.95, 31.27], [1.29, 1.14, 29.6], [2.56, 4.95, 27.93], [1.29, 1.14, 26.26], [3.82, 1.14, 36.27], [0.03, 4.95, 34.6], [3.82, 1.14, 32.93], [0.03, 4.95, 31.27], [3.82, 1.14, 29.6], [0.03, 4.95, 27.93], [3.82, 1.14, 26.26], [1.29, 3.68, 36.27], [2.56, 2.41, 34.6], [1.29, 3.68, 32.93], [2.56, 2.41, 31.27], [1.29, 3.68, 29.6], [2.56, 2.41, 27.93], [1.29, 3.68, 26.26], [3.82, 3.68, 36.27], [0.03, 2.41, 34.6], [3.82, 3.68, 32.93], [0.03, 2.41, 31.27], [3.82, 3.68, 29.6], [0.03, 2.41, 27.93], [3.82, 3.68, 26.26]], "relaxed_positions_A": [[0.03, 3.84, 6.93], [2.51, 1.14, 7.11], [1.22, 2.55, 7.88], [3.83, 5.04, 8.03], [2.74, 3.48, 8.73], [0.1, 1.27, 8.99], [0.11, 3.8, 9.53], [2.77, 0.86, 9.86], [3.85, 2.54, 10.47], [1.19, 5.06, 10.76], [2.21, 3.31, 11.36], [4.89, 1.26, 11.78], [4.88, 3.8, 12.1], [2.17, 0.71, 12.57], [1.18, 2.55, 13.1], [3.88, 0.01, 13.43], [2.89, 3.25, 13.96], [0.19, 1.27, 14.49], [0.19, 3.81, 14.68], [2.89, 0.71, 15.2], [3.88, 2.55, 15.74], [1.18, 0.01, 16.06], [2.17, 3.25, 16.6], [4.87, 1.27, 17.13], [4.87, 3.81, 17.31], [2.17, 0.71, 17.84], [1.18, 2.55, 18.38], [3.88, 0.01, 18.7], [2.89, 3.25, 19.24], [0.19, 1.26, 19.72], [0.19, 3.8, 20.0], [2.86, 0.76, 20.45], [3.88, 2.53, 21.03], [1.2, -0.0, 21.33], [2.32, 3.4, 21.98], [4.91, 1.24, 22.29], [4.95, 3.78, 22.71], [2.24, 0.87, 23.06], [1.19, 2.48, 23.73], [3.81, 5.04, 23.87], [2.6, 3.59, 24.72], [-0.03, 1.25, 24.86], [1.29, 1.14, 36.29], [2.56, 4.96, 34.62], [1.29, 1.14, 32.95], [2.56, 4.96, 31.28], [1.29, 1.14, 29.62], [2.55, 4.96, 27.96], [1.32, 1.14, 26.31], [3.83, 1.14, 36.29], [0.03, 4.96, 34.62], [3.83, 1.14, 32.95], [0.03, 4.96, 31.28], [3.83, 1.15, 29.61], [0.03, 4.92, 27.95], [3.77, 1.14, 26.35], [1.29, 3.69, 36.29], [2.56, 2.41, 34.62], [1.29, 3.69, 32.95], [2.56, 2.41, 31.28], [1.29, 3.69, 29.63], [2.55, 2.41, 27.96], [1.28, 3.71, 26.24], [3.83, 3.69, 36.29], [0.03, 2.41, 34.62], [3.83, 3.69, 32.95], [0.03, 2.41, 31.28], [3.82, 3.68, 29.62], [0.04, 2.44, 27.96], [3.87, 3.68, 26.27]], "largest_force_eV_per_A": 0.041}, "notes_on_the_results": {"warnings": ["ZrO₂'s bare levels, and so the dipole, are those of its partly filled plane, and may be far from a real surface's. So may the line-up, where the crystals hardly bond."]}, "run_times": ["structure search with the learned potential PET-MAD and D3 (70 atoms): 89 s on 16 vCPUs (Intel Xeon).", "r²SCAN+rVV10 potentials and edges of a bulk crystal in our DFT code (12 atoms): 8 s on 16 vCPUs (Intel Xeon).", "HSE06 band edges of a bulk crystal in our DFT code (12 atoms): 8 s on 16 vCPUs (AMD EPYC).", "r²SCAN+rVV10 relaxation of a slab in our DFT code, 3 runs (28 to 70 atoms): 25 to 565 s each on 16 vCPUs (AMD EPYC).", "r²SCAN+rVV10 single point of a slab in our DFT code, 3 runs (28 to 70 atoms): 35 to 281 s each on 16 vCPUs (AMD EPYC)."]}